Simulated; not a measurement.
{"formula": "Ba2GdPaO6", "space_group": "C2/m", "property": "effective masses", "method": {"name": "r²SCAN without spin–orbit coupling or phonons, as the bare bands' conductivity masses, averaged over each edge's carriers at 300 K", "program": "The DFT code and BoltzTraP2 26.3.1"}, "notes": ["A carrier's mass is the harmonic mean over directions.", "The distance to the next band is the least at one k-point, among the states within 0.1 eV of the edge.", "A density-of-states mass is that of one band with both spins which would hold as many carriers.", "The moments are held in their order, which a real crystal may have lost at 300 K. Another order, even of nearly the same energy, can halve or double a heavy mass.", "Values are capped at 50 mₑ. A heavier mass is only rough, and the interpolation's noise can make it far too light.", "In reality an actinide's 5f bands are much changed by spin–orbit coupling and by correlation, which are left out, so the figures for any edge that is made of them are only a rough guide.", "Coordinates of k are in the reciprocal axes of the conventional cell.", "The remaining notes are on the crystal's structure and ground state.", "Few compounds of Pa have been made, so a missing competing phase is likelier than usual.", "The gap in r²SCAN is typically 20 to 30% too narrow, by our tests.", "With spin–orbit coupling a gap in r²SCAN is usually too narrow, so it needn't be nearer the real one than the gap without.", "r²SCAN can choose the wrong magnetic order, or give one to a crystal that really has none."], "caution": "Some of these results are doubtful; see the notes after them.", "values": {"electron_mass_mₑ": "over 50", "electron_masses_by_direction_mₑ": {"along c": "over 50", "along b": "over 50", "normal to the bc plane": "over 50"}, "electron_density_of_states_mass_mₑ": 31, "effective_density_of_conduction_states_at_300_K_per_cm3": 4.3e+21, "conduction_bottom_at": "zone-boundary point k = (1, 0, −0.5)", "distance_to_the_next_conduction_band_of_its_spin_eV": 0.4, "distance_to_the_conduction_bottom_of_the_other_spin_eV": 0.01, "hole_mass_mₑ": 1.3, "hole_masses_by_direction_mₑ": {"at 7° from the normal to the bc plane": 0.92, "at 7° from c": 1.5, "along b": 1.6}, "hole_density_of_states_mass_mₑ": 2.2, "effective_density_of_valence_states_at_300_K_per_cm3": 8.2e+19, "valence_top_at": "zone-boundary point k = (1, 0, 0)", "distance_to_the_next_valence_band_of_its_spin_eV": 0.01, "distance_to_the_valence_top_of_the_other_spin_eV": 0.27}, "structure": {"cell": {"a": 10.756, "b": 6.213, "c": 6.263, "beta": 125.56}, "sites": [["Ba", "4i", 0.25, 0, 0.7404], ["Gd", "2a", 0, 0, 0], ["Pa", "2d", 0, 0.5, 0.5], ["O", "4i", 0.2576, 0, 0.1749], ["O", "8j", 0.0462, 0.256, 0.3033]], "relaxed_in": "r²SCAN", "starting_structure": "a guess, made by putting other elements into another crystal's structure, and relaxing or resizing it with learned potentials"}, "ground_state": {"method": "r²SCAN", "program": "dft", "energy_above_hull_meV_per_atom": 0, "magnetic_order": "ferromagnetic", "kind_of_order_is_decided_in_this_method": false}, "notes_on_the_results": {"notes": ["Electrons, whose edge lies at the zone-boundary point k = (1, 0, −0.5): 63 mₑ along c, 290 along b and 370 normal to the bc plane, with a harmonic mean of 140. Their density-of-states mass, that of one band with both spins which would hold as many carriers as all their valleys do, is 31.0 mₑ. At the edge's own wavevector, the next band of its spin lies 0.42 eV higher. Among the states within 0.1 eV of the edge, that vertical distance falls to about 0.40 eV. The other spin's edge lies about 0.01 eV higher.", "HSE06 puts the conduction bottom at zone-boundary point k = (0, 0, 0.5), so the electrons' masses may differ from these.", "The remaining notes are on the crystal's structure and ground state.", "Learned potentials relaxed some other structures of this formula and put them higher, and DFT didn't calculate them, so one may still be lower.", "The magnetic order is undecided, since the lowest states are too close to rank with confidence.", "The gap depends on the order: in r²SCAN and on the same k-points, another state, with opposed spins and no net moment, has a gap that is 0.07 eV wider."], "on_the_method": {"known_error": "We have no test on magnets or on bands as narrow as its electrons', whose masses depend strongly on the functional, and whose real carriers often hop as small polarons."}}, "run_times": {"this_property": ["r²SCAN single point with band energies, 5 runs (10 atoms, 6×6×6 k-mesh, spin-polarised): from 16 s (bands at 269 k-points) to 42 s (bands at 320 k-points) on 16 vCPUs (Intel Xeon), summing to 2.4 min.", "BoltzTraP2, band interpolation and Boltzmann transport (10 atoms, 9 bands, 620 irreducible k-points): 12 s on 4 vCPUs (AMD EPYC).", "Together these used 39 vCPU-minutes."]}}